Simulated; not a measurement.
{"subject": "Diffusion of N along the coincidence interface of Cu(111) with Ru(0001)", "series": ["Solutes and the host's own atoms diffusing along the coincidence interface of Cu(111) with Ru(0001), in which the moving element changes", "Diffusion of N along interfaces of Cu (fcc), in which the liner or cap changes"], "method": "Plane-wave PAW r²SCAN, at a cutoff of 510 eV, with no spin–orbit coupling, zero-point energy, tunnelling or entropy. The periodic cell has 139 sites and one defect, 9.1 Å from its images. Its size is fixed, as are the atoms at its second interface, 14.7 Å away through the Cu and 8.7 Å on the other side. The perfect crystal's cell has 108 sites, and meshes that are about as dense. A learned potential proposed the defect's forms and the hops between them, some of several atoms at once, from 4.5 Å into the Cu, where heights are negative, to 1.0 Å beyond the interface. The guest wasn't tried on the sites of the Ru or inside that, where it may lie lower. An optimiser of ours then relaxed on r²SCAN's forces the forms that might be lowest, and the forms and saddles of the lowest routes, aiming at 0.03 eV/Å, on 6 k-points and with a Gaussian smearing of 0.25 eV. Those runs had no spin. Hops in which atoms pass from site to site in a ring round the cell were left out. Each relaxed hop was traced from end to end, in steps that move no atom by more than about 1 Å, so a short one may have no points but its ends and its top. No frequencies were calculated. Each energy is a single point on 35 k-points, with a search for lower electronic states, extrapolated from a smearing of 0.15 eV. There the program solves a few k-points and interpolates to the rest, and the search's trials take a coarser mesh. The other methods are such single points on r²SCAN's deciding structures, on 35 k-points, scaled to their own volume of Cu: PBEsol (480 eV, lengths × 0.9964) and RPBE (480 eV, lengths × 1.0269). Lengths, charges and moments are r²SCAN's. A route is a chain of hops that carries N on without end, at least partly along the named direction, and its migration barrier is its highest point over that defect's lowest form. Each activation energy counts from the lowest state in its own cell, so where the interface binds the mover it can have a higher one than the crystal and still carry more. An activation energy adds the cost of forming that defect from the lowest state of N in the same cell, with the host's atoms taken from or given to the perfect crystal. N was made to travel only as an interstitial.", "known_errors": "In random cases without a gap, a second search, twice as hard and on another potential, changed the easiest direction's value by 0.03 eV on average (2% of the mean value), and by over 0.1 eV in 4 of 32, and the other direction's by 0.02 eV on average (1% of the mean value), and by over 0.1 eV in 3 of 32. In tests, mostly of metals' grain boundaries, a new search in a cell of about twice the area changed the easiest direction's value by 0.15 eV on average (8% of the mean value), and by over 0.1 eV in 7 of 12, and the other direction's by 0.13 eV on average (6% of the mean value), and by over 0.1 eV in 3 of 11. One ordered boundary or interface at 0 K isn't a real one, which is more disordered and has many routes.", "lab_check": "This sort missed its lab check, of activation energies along wires' interfaces. Differences between liners or caps were off by 0.39 eV, or 128% of their measured size. Real liners and caps are often amorphous, and ours are crystals.", "clean_interface": {"method": "r²SCAN", "surface_cells_of_wire_and_partner": [13, 12], "angle_between_their_shortest_lattice_vectors_deg": 16.1, "wire_strain_percent": 0, "partner_principal_strains_percent": [-2.7, -2.7], "wire_thickness_A": 14.7, "partner_thickness_A": 8.7, "wire_atoms_in_a_full_layer": 13, "wire_atoms_added_at_the_interface": 0, "wires_outer_layers": [{"atoms": 13, "spacing_from_the_partners_first_layer_A": 2.29}], "pairs_across_the_interface": {"Cu-Ru": {"shortest_A": 2.47, "within_3.34_A": {"pairs_per_nm2": 58.4, "mean_A": 2.85}}}, "work_of_separation_J_m2": 3.27, "work_of_parting_one_layer_within_the_wire_J_m2": 3.22, "found_by": "learned potentials' searches over translations and the number of the wire's atoms, with the lowest forms relaxed in r²SCAN. The orientation and termination were chosen, and the interface was kept sharp."}, "doubts": ["Some of these results are doubtful; see the notes after them."], "in_the_perfect_crystal": [{"defect": "N on a site", "searched": {"PET-MAD": {"starts": 5, "forms": 1}, "r²SCAN": {"forms": 1}}, "forms": [{"form": "A", "N": {"neighbours_A": {"Cu": [1.88, 1.89, 1.89, 1.89, 1.98]}, "next_atom_beyond_those_A": 3.03, "Voronoi_volume_A3": 9.6, "from_the_nearest_Cu_site_A": 1.63, "Bader_charge_e": -1.16}, "over_the_lowest_form_eV": {"r²SCAN": 0.0}}], "lowest_form_over_the_lowest_state_of_N_here_eV": {"r²SCAN": 0.8, "PBEsol": 0.87, "RPBE": 0.69}}, {"defect": "N as an interstitial", "searched": {"PET-MAD": {"starts": 23, "forms": 2, "paths": 8}, "r²SCAN": {"forms": 2, "paths": 1, "further_tops_looked_at": 3}}, "forms": [{"form": "A", "N": {"neighbours_A": {"Cu": [1.91, 1.91, 1.91, 1.91, 1.91, 1.92]}, "next_atom_beyond_those_A": 3.14, "Voronoi_volume_A3": 7.0, "Bader_charge_e": -1.26}, "over_the_lowest_form_eV": {"r²SCAN": 0.0}}, {"form": "B", "N": {"neighbours_A": {"Cu": [1.81, 1.81, 1.81, 1.82]}, "next_atom_beyond_those_A": 2.98, "Voronoi_volume_A3": 8.7, "Bader_charge_e": -1.09}, "over_the_lowest_form_eV": {"r²SCAN": 1.08}}], "lowest_form_over_the_lowest_state_of_N_here_eV": {"r²SCAN": 0.0, "PBEsol": 0.0, "RPBE": 0.0}, "main_hops": [{"hop": 1, "between_forms": ["A", "B"], "atoms_that_move_A": [["N", 1.55]], "N_at_the_top": {"neighbours_A": {"Cu": [1.81, 1.81, 1.81, 1.82]}, "next_atom_beyond_those_A": 2.98, "Voronoi_volume_A3": 8.7, "Bader_charge_e": -1.09}, "top": "Its higher end, as no barrier was found between the two.", "top_over_its_two_ends_eV": {"r²SCAN": [1.08, 0.0]}, "top_over_the_lowest_form_eV": {"r²SCAN": 1.08}}], "lowest_route_in_any_direction": {"hops_in_a_repeat": 2, "repeat_A": 2.53, "highest_hop": 1, "migration_barrier_eV": {"r²SCAN": 1.08, "PBEsol": 1.08, "RPBE": 0.86}}}], "at_the_interface": [{"defect": "N on a site", "searched": {"PET-MAD": {"starts": 26, "forms": 11}, "r²SCAN": {"forms": 2}}, "forms": [{"form": "A", "N": {"height_A": -0.08, "neighbours_A": {"Ru": [1.96, 1.97, 1.98], "Cu": [2.0, 2.07]}, "next_atom_beyond_those_A": 2.92, "Voronoi_volume_A3": 10.6, "from_the_nearest_Cu_site_A": 1.4, "Bader_charge_e": -1.04}, "over_the_lowest_form_eV": {"r²SCAN": 0.0}}], "lowest_form_over_the_lowest_state_of_N_here_eV": {"r²SCAN": 0.69, "PBEsol": 0.78, "RPBE": 0.67}}, {"defect": "N as an interstitial", "searched": {"PET-MAD": {"starts": 105, "forms": 23, "paths": 84}, "r²SCAN": {"forms": 7, "paths": 7, "further_tops_looked_at": 2}}, "forms": [{"form": "A", "N": {"height_A": -0.03, "neighbours_A": {"Ru": [1.95, 1.97, 1.98], "Cu": [1.97, 2.03, 2.1]}, "next_atom_beyond_those_A": 3.06, "Voronoi_volume_A3": 8.4, "Bader_charge_e": -1.11}, "over_the_lowest_form_eV": {"r²SCAN": 0.0}}, {"form": "B", "N": {"height_A": 0.02, "neighbours_A": {"Cu": [1.87, 2.07, 2.33], "Ru": [1.92, 1.94, 2.0]}, "next_atom_beyond_those_A": 2.92, "Voronoi_volume_A3": 8.5, "Bader_charge_e": -1.09}, "atoms_between_sites": ["Cu", "N"], "host_atoms_well_off_their_sites": 1, "over_the_lowest_form_eV": {"r²SCAN": 0.52}}, {"form": "C", "N": {"height_A": -0.15, "neighbours_A": {"Cu": [1.9, 2.01, 2.02], "Ru": [1.97, 2.0, 2.06]}, "next_atom_beyond_those_A": 3.03, "Voronoi_volume_A3": 8.3, "Bader_charge_e": -1.13}, "over_the_lowest_form_eV": {"r²SCAN": 0.64}}, {"form": "D", "N": {"height_A": -0.15, "neighbours_A": {"Cu": [1.92, 1.93, 2.11], "Ru": [1.96, 2.01, 2.05]}, "next_atom_beyond_those_A": 2.88, "Voronoi_volume_A3": 8.3, "Bader_charge_e": -1.13}, "over_the_lowest_form_eV": {"r²SCAN": 0.66}}, {"form": "E", "N": {"height_A": -0.15, "neighbours_A": {"Cu": [1.94, 1.95, 1.95], "Ru": [2.0, 2.0, 2.0]}, "next_atom_beyond_those_A": 3.05, "Voronoi_volume_A3": 7.8, "Bader_charge_e": -1.15}, "over_the_lowest_form_eV": {"r²SCAN": 0.81}}], "lowest_form_over_the_lowest_state_of_N_here_eV": {"r²SCAN": 0.0, "PBEsol": 0.0, "RPBE": 0.0}, "main_hops": [{"hop": 1, "between_forms": ["A", "D"], "atoms_that_move_A": [["N", 1.46]], "N_at_the_top": {"height_A": -0.17, "neighbours_A": {"Cu": [1.88, 1.94, 2.02], "Ru": [1.9, 1.94]}, "next_atom_beyond_those_A": 2.65, "Voronoi_volume_A3": 8.3, "Bader_charge_e": -1.11}, "top_over_its_two_ends_eV": {"r²SCAN": [0.96, 0.31]}, "top_over_the_lowest_form_eV": {"r²SCAN": 0.96}}, {"hop": 2, "between_forms": ["A", "C"], "atoms_that_move_A": [["N", 1.51]], "N_at_the_top": {"height_A": -0.19, "neighbours_A": {"Cu": [1.86, 1.94], "Ru": [1.9, 1.96]}, "next_atom_beyond_those_A": 2.22, "Voronoi_volume_A3": 8.4, "Bader_charge_e": -1.11}, "top_over_its_two_ends_eV": {"r²SCAN": [1.04, 0.41]}, "top_over_the_lowest_form_eV": {"r²SCAN": 1.04}}, {"hop": 3, "between_forms": ["B", "D"], "atoms_that_move_A": [["N", 1.56]], "N_at_the_top": {"height_A": -0.17, "neighbours_A": {"Cu": [1.85, 2.0, 2.05], "Ru": [1.88, 1.97]}, "next_atom_beyond_those_A": 2.55, "Voronoi_volume_A3": 8.4, "Bader_charge_e": -1.11}, "top_over_its_two_ends_eV": {"r²SCAN": [0.7, 0.56]}, "top_over_the_lowest_form_eV": {"r²SCAN": 1.22}}, {"hop": 4, "between_forms": ["B", "E"], "atoms_that_move_A": [["N", 1.66]], "N_at_the_top": {"height_A": -0.18, "neighbours_A": {"Cu": [1.85, 1.98, 2.06], "Ru": [1.92, 1.94]}, "next_atom_beyond_those_A": 2.58, "Voronoi_volume_A3": 8.2, "Bader_charge_e": -1.1}, "top_over_its_two_ends_eV": {"r²SCAN": [0.72, 0.42]}, "top_over_the_lowest_form_eV": {"r²SCAN": 1.24}}], "lowest_route_along_[-101]": {"highest_hop": 4, "migration_barrier_eV": {"r²SCAN": 1.24, "PBEsol": 1.24, "RPBE": 1.11}}, "lowest_route_along_[1-21]": {"highest_hop": 4, "migration_barrier_eV": {"r²SCAN": 1.24, "PBEsol": 1.24, "RPBE": 1.11}}}], "result": {"in the perfect crystal": {"carried_in_r²SCAN_by": "N as an interstitial", "activation_energy_eV": {"r²SCAN": 1.08, "PBEsol": 1.08, "RPBE": 0.86}}, "along [-101]": {"carried_in_r²SCAN_by": "N as an interstitial", "activation_energy_eV": {"r²SCAN": 1.24, "PBEsol": 1.24, "RPBE": 1.11}}, "along [1-21]": {"carried_in_r²SCAN_by": "N as an interstitial", "activation_energy_eV": {"r²SCAN": 1.24, "PBEsol": 1.24, "RPBE": 1.11}}, "segregation_energy_eV_negative_if_bound": {"r²SCAN": -1.71, "PBEsol": -1.76, "RPBE": -1.74}, "easiest_top_over_the_lowest_state_in_the_perfect_crystal_eV": {"r²SCAN": -0.48, "PBEsol": -0.52, "RPBE": -0.63}, "easiest_direction_less_the_perfect_crystal_eV": {"r²SCAN": 0.16, "PBEsol": 0.16, "RPBE": 0.25}, "agreement": "The methods agree on the sign. In r²SCAN, PBEsol and RPBE the activation energy is higher along the interface. They span 0.09 eV, or 36% of the largest.", "with_the_segregation_energy_counted": {"about": "That difference plus the segregation energy is the change in the activation energy of the flux of N, while it's dilute and in equilibrium with the perfect crystal. A strongly bound one soon fills its sites, and then gains less.", "easiest_direction_less_the_perfect_crystal_eV": {"r²SCAN": -1.55, "PBEsol": -1.6, "RPBE": -1.49}, "agreement": "The methods agree on the sign. In r²SCAN, PBEsol and RPBE that flux has a lower activation energy along the interface. They span 0.11 eV, or 7% of the largest."}, "log10_rates": {"about": "The common logarithm of (kT/h) exp(−E/kT), per second, with that activation energy as E. The prefactor is assumed, and entropies and correlation are left out, so it may be off by a few powers of ten.", "at_100_C": {"easiest direction": {"r²SCAN": -3.9, "PBEsol": -3.9, "RPBE": -2.1, "spread": 1.8}, "perfect crystal": {"r²SCAN": -1.7, "PBEsol": -1.7, "RPBE": 1.3, "spread": 3.0}}, "at_400_C": {"easiest direction": {"r²SCAN": 3.9, "PBEsol": 3.9, "RPBE": 4.8, "spread": 0.9}, "perfect crystal": {"r²SCAN": 5.1, "PBEsol": 5.1, "RPBE": 6.7, "spread": 1.6}}}}, "structures": {"of": "N as an interstitial, at the interface, relaxed in r²SCAN", "cell_A": [[8.8487, 2.1895, 0.0], [-6.3205, 6.5684, 0.0], [0.0, 0.0, 23.3596]], "interface_at_z_A": 11.68, "symbols": "Cu Cu Cu Cu Cu Cu Cu Cu Cu Cu Cu Cu Cu Ru Ru Ru Ru Ru Ru Ru Ru Ru Ru Ru Ru Cu Cu Cu Cu Cu Cu Cu Cu Cu Cu Cu Cu Cu Cu Cu Cu Cu Cu Cu Cu Cu Cu Cu Cu Cu Cu Cu Cu Cu Cu Cu Cu Cu Cu Cu Cu Cu Cu Cu Cu Cu Cu Cu Cu Cu Cu Cu Cu Cu Cu Cu Cu Cu Cu Cu Cu Cu Cu Cu Cu Cu Cu Cu Cu Cu Ru Ru Ru Ru Ru Ru Ru Ru Ru Ru Ru Ru Ru Ru Ru Ru Ru Ru Ru Ru Ru Ru Ru Ru Ru Ru Ru Ru Ru Ru Ru Ru Ru Ru Ru Ru Cu Cu Cu Cu Cu Cu Cu Cu Cu Cu Cu Cu Cu N", "lowest_form_A": [[6.8, 3.75, 21.5], [-3.46, 3.74, 21.6], [-4.78, 5.82, 21.5], [0.41, 1.44, 21.44], [-0.87, 3.7, 21.48], [-2.17, 5.87, 21.46], [3.01, 1.43, 21.48], [1.75, 3.52, 21.5], [0.4, 5.75, 21.46], [5.54, 1.46, 21.46], [4.34, 3.64, 21.6], [2.89, 5.7, 21.6], [1.63, 7.96, 21.48], [-6.3, 6.56, 19.22], [5.71, 5.42, 19.2], [6.29, 2.88, 19.21], [0.62, 6.95, 19.21], [3.18, 6.23, 19.2], [3.74, 3.63, 19.2], [-1.93, 7.63, 19.21], [1.25, 4.4, 19.21], [1.86, 1.82, 19.22], [-3.76, 5.81, 19.21], [-1.25, 5.08, 19.21], [-0.64, 2.51, 19.22], [8.04, 2.85, 0.17], [-2.1, 2.89, 0.22], [-3.37, 5.11, 0.24], [1.7, 0.7, 0.17], [0.41, 2.86, 0.17], [-0.86, 5.07, 0.19], [-2.07, 7.27, 0.18], [2.98, 2.86, 0.21], [1.66, 5.01, 0.23], [0.44, 7.22, 0.18], [5.54, 2.86, 0.22], [4.23, 5.06, 0.28], [2.95, 7.23, 0.21], [-5.85, 6.48, 2.24], [-0.81, 2.09, 2.25], [-2.08, 4.3, 2.27], [-3.33, 6.51, 2.26], [1.71, 2.11, 2.25], [0.43, 4.28, 2.25], [-0.81, 6.48, 2.25], [4.26, 2.11, 2.26], [2.98, 4.29, 2.28], [1.72, 6.47, 2.26], [6.8, 2.09, 2.25], [5.52, 4.29, 2.29], [4.25, 6.49, 2.29], [-2.05, 5.73, 4.31], [3.01, 1.36, 4.32], [1.73, 3.53, 4.32], [0.48, 5.72, 4.3], [5.54, 1.35, 4.3], [4.26, 3.54, 4.34], [3.01, 5.72, 4.32], [1.76, 7.91, 4.3], [6.8, 3.52, 4.32], [-3.31, 3.53, 4.34], [-4.56, 5.73, 4.32], [0.48, 1.33, 4.31], [-0.79, 3.51, 4.31], [-0.76, 4.94, 6.34], [-2.03, 7.16, 6.36], [3.01, 2.79, 6.4], [1.76, 4.96, 6.36], [0.5, 7.15, 6.33], [5.54, 2.78, 6.37], [4.28, 4.97, 6.4], [3.06, 7.16, 6.36], [8.1, 2.76, 6.37], [-2.03, 2.74, 6.39], [-3.27, 4.96, 6.39], [1.79, 0.59, 6.38], [0.49, 2.74, 6.37], [0.53, 4.15, 8.38], [-0.74, 6.36, 8.35], [4.27, 2.03, 8.42], [3.03, 4.23, 8.48], [1.82, 6.42, 8.35], [6.82, 2.02, 8.38], [5.54, 4.2, 8.47], [4.35, 6.41, 8.46], [-5.75, 6.41, 8.43], [-0.75, 1.97, 8.47], [-1.99, 4.15, 8.44], [-3.24, 6.38, 8.46], [1.78, 2.01, 8.48], [7.83, 3.31, 12.83], [4.61, 6.56, 12.83], [5.28, 4.02, 12.83], [-0.47, 8.09, 12.84], [2.17, 7.29, 12.8], [2.74, 4.68, 12.83], [3.37, 2.21, 12.83], [0.16, 5.4, 12.79], [0.8, 2.9, 12.81], [1.47, 0.36, 12.81], [-2.4, 6.23, 12.83], [-1.72, 3.66, 12.82], [2.52, 8.74, 14.93], [5.67, 5.46, 14.96], [6.31, 2.92, 14.95], [0.62, 6.92, 14.98], [3.15, 6.19, 14.94], [3.78, 3.65, 14.97], [-1.91, 7.66, 14.93], [1.25, 4.38, 14.92], [1.88, 1.82, 14.94], [-3.81, 5.83, 14.96], [-1.28, 5.11, 14.92], [-0.65, 2.55, 14.96], [7.79, 3.26, 17.12], [4.63, 6.56, 17.11], [5.25, 3.99, 17.11], [-0.44, 8.01, 17.09], [2.1, 7.29, 17.11], [2.72, 4.74, 17.13], [3.36, 2.17, 17.09], [0.2, 5.46, 17.09], [0.83, 2.92, 17.09], [-4.85, 6.92, 17.1], [-2.32, 6.19, 17.1], [-1.69, 3.64, 17.1], [1.81, 7.94, 10.35], [-3.23, 3.42, 10.59], [-0.64, 3.42, 10.53], [-4.51, 5.64, 10.56], [3.04, 1.15, 10.55], [-1.94, 5.51, 10.47], [5.48, 1.21, 10.35], [1.87, 3.45, 10.56], [4.28, 3.4, 10.56], [0.63, 5.57, 10.27], [6.76, 3.47, 10.53], [3.14, 5.7, 10.53], [0.52, 1.28, 10.58], [0.6, 6.97, 11.65]], "top_of_the_easiest_route_A": [[6.8, 3.75, 21.5], [-3.46, 3.74, 21.6], [-4.78, 5.82, 21.5], [0.41, 1.44, 21.44], [-0.87, 3.7, 21.48], [-2.17, 5.87, 21.46], [3.01, 1.43, 21.48], [1.75, 3.52, 21.5], [0.4, 5.75, 21.46], [5.54, 1.46, 21.46], [4.34, 3.64, 21.6], [2.89, 5.7, 21.6], [1.63, 7.96, 21.48], [-6.3, 6.56, 19.22], [5.71, 5.42, 19.2], [6.29, 2.88, 19.21], [0.62, 6.95, 19.21], [3.18, 6.23, 19.2], [3.74, 3.63, 19.2], [-1.93, 7.63, 19.21], [1.25, 4.4, 19.21], [1.86, 1.82, 19.22], [-3.76, 5.81, 19.21], [-1.25, 5.08, 19.21], [-0.64, 2.51, 19.22], [7.95, 2.94, 0.17], [-2.18, 2.97, 0.21], [-3.46, 5.19, 0.22], [1.62, 0.78, 0.17], [0.33, 2.94, 0.17], [-0.94, 5.15, 0.18], [-2.15, 7.35, 0.19], [2.9, 2.95, 0.22], [1.58, 5.1, 0.22], [0.36, 7.3, 0.18], [5.46, 2.94, 0.24], [4.15, 5.14, 0.27], [2.87, 7.32, 0.21], [-6.02, 6.65, 2.25], [-0.97, 2.25, 2.25], [-2.24, 4.46, 2.26], [-3.5, 6.66, 2.25], [1.55, 2.27, 2.24], [0.27, 4.44, 2.25], [-0.97, 6.64, 2.24], [4.09, 2.27, 2.26], [2.81, 4.45, 2.28], [1.56, 6.64, 2.26], [6.63, 2.25, 2.26], [5.36, 4.44, 2.29], [4.09, 6.65, 2.27], [-2.29, 5.96, 4.3], [2.76, 1.58, 4.3], [1.49, 3.77, 4.31], [0.24, 5.96, 4.3], [5.29, 1.58, 4.3], [4.03, 3.76, 4.32], [2.78, 5.96, 4.31], [1.51, 8.15, 4.31], [6.56, 3.75, 4.33], [-3.55, 3.76, 4.32], [-4.81, 5.96, 4.31], [0.23, 1.58, 4.32], [-1.03, 3.76, 4.31], [-1.06, 5.27, 6.35], [-2.36, 7.46, 6.35], [2.7, 3.08, 6.37], [1.46, 5.28, 6.35], [0.17, 7.47, 6.34], [5.23, 3.07, 6.38], [3.99, 5.26, 6.36], [2.72, 7.47, 6.36], [7.76, 3.08, 6.4], [-2.34, 3.06, 6.37], [-3.6, 5.27, 6.35], [1.43, 0.9, 6.37], [0.18, 3.09, 6.39], [0.18, 4.63, 8.43], [-1.16, 6.8, 8.38], [3.88, 2.38, 8.44], [2.67, 4.57, 8.4], [1.36, 6.82, 8.35], [6.43, 2.4, 8.47], [5.2, 4.55, 8.43], [3.94, 6.75, 8.39], [-6.2, 6.77, 8.47], [-1.11, 2.4, 8.47], [-2.36, 4.58, 8.38], [-3.7, 6.76, 8.4], [1.38, 2.4, 8.46], [7.84, 3.2, 12.81], [4.76, 6.54, 12.86], [5.33, 3.93, 12.86], [-0.32, 7.95, 12.81], [2.16, 7.25, 12.77], [2.77, 4.62, 12.81], [3.46, 2.12, 12.83], [0.24, 5.36, 12.83], [0.89, 2.83, 12.82], [1.54, 0.34, 12.82], [-2.25, 6.14, 12.85], [-1.65, 3.55, 12.84], [2.57, 8.7, 14.92], [5.71, 5.43, 14.96], [6.35, 2.87, 14.94], [0.68, 6.87, 14.91], [3.19, 6.16, 14.99], [3.81, 3.61, 14.96], [-1.86, 7.62, 14.93], [1.29, 4.33, 14.98], [1.93, 1.79, 14.96], [-3.76, 5.81, 14.96], [-1.23, 5.06, 14.93], [-0.6, 2.5, 14.94], [7.8, 3.24, 17.1], [4.66, 6.54, 17.12], [5.27, 3.97, 17.13], [-0.41, 7.99, 17.07], [2.11, 7.28, 17.1], [2.74, 4.72, 17.12], [3.38, 2.15, 17.1], [0.22, 5.45, 17.09], [0.85, 2.89, 17.11], [-4.83, 6.9, 17.12], [-2.29, 6.17, 17.08], [-1.67, 3.61, 17.1], [1.29, 8.32, 10.56], [-3.5, 3.85, 10.4], [-1.04, 3.98, 10.47], [-5.01, 5.98, 10.48], [2.53, 1.63, 10.53], [-2.5, 6.08, 10.38], [5.02, 1.76, 10.52], [1.36, 3.9, 10.54], [3.88, 3.85, 10.52], [-0.03, 6.24, 10.49], [6.5, 3.91, 10.56], [2.38, 6.12, 10.33], [0.12, 1.68, 10.57], [3.74, 5.66, 11.5]]}, "notes_on_the_results": {"doubts": ["For N on a site, at the interface: in its lowest form the two sides have sheared by 0.4 Å, which one defect couldn't do to a wide interface, so its energy depends on the cell's coverage.", "For N on a site, at the interface: the host can rebuild around it into a structure that is 0.12 eV lower in r²SCAN, at the relaxations' settings. That was set aside, so its forms here are only metastable.", "For N as an interstitial, at the interface: at its highest point in either direction the two sides have sheared by 0.4 Å, which one defect couldn't do to a wide interface, so that barrier may depend on the cell's width."]}, "run_times": ["search for forms and paths on the learned potential PET-MAD, 15 runs (108 to 140 atoms): 2 to 782 s each on 8 vCPUs (AMD EPYC, Intel Xeon).", "search for forms and paths on the learned potential PET-MAD (140 atoms): 1,993 s on 16 vCPUs (AMD EPYC).", "force constants on the learned potential PET-MAD, from which DFT's optimiser starts, 9 runs (139 to 140 atoms): 43 to 159 s each on 8 vCPUs (AMD EPYC, Intel Xeon).", "r²SCAN relaxations of forms, paths and saddles in the DFT code, 10 runs (139 to 140 atoms): 16 to 180 s each on one H100.", "r²SCAN single point, with a search for lower electronic states, in the DFT code, 14 runs (108 to 140 atoms): 39 to 84 s each on one H100.", "PBEsol stresses of the perfect crystal, for its lattice, in the DFT code (1 atoms): 4 s on 16 vCPUs (AMD EPYC).", "PBEsol single point, with a search for lower electronic states, in the DFT code, 8 runs (108 to 140 atoms): 23 to 33 s each on one H100.", "RPBE stresses of the perfect crystal, for its lattice, in the DFT code (1 atoms): 5 s on 16 vCPUs (AMD EPYC).", "RPBE single point, with a search for lower electronic states, in the DFT code, 8 runs (108 to 140 atoms): 25 to 33 s each on one H100.", "r²SCAN single point, with a search for lower electronic states, in the DFT code, 2 runs (108 to 139 atoms): 481 to 1,793 s each on 16 vCPUs (AMD EPYC, AMD EPYC 9755).", "PBEsol single point, with a search for lower electronic states, in the DFT code (139 atoms): 664 s on 16 vCPUs (AMD EPYC).", "RPBE single point, with a search for lower electronic states, in the DFT code (139 atoms): 787 s on 16 vCPUs (Intel Xeon).", "r²SCAN relaxations of forms, paths and saddles in the DFT code, 5 runs (108 to 109 atoms): 190 to 2,265 s each on 8 vCPUs (AMD EPYC 9755)."]}